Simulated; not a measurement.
{"formula": "Zr3Se2", "space_group": "I4/mmm", "property": "Bader charges", "method": {"name": "r²SCAN+rVV10, with Bader's analysis of the density", "program": "our DFT code", "known_error": "In our tests on over 100 crystals, our DFT code's and VASP's mean charges of an element differed by 0.01 e in the median, and by about 0.3 e at most, in perchlorates, where our DFT code's match a calculation with all the electrons."}, "notes": ["Sites are numbered by element in the order of the structure's list, and are given only where an element's atoms differ by 0.05 e or more.", "A Bader charge is not an oxidation state: in a salt it's usually smaller, and in an alloy it also counts how the atoms share the space.", "Our own script averages the atoms' charges, and gives any maximum of the density on a bond between two like atoms of a non-metal or metalloid to those atoms.", "Electrons between the atoms, as in an electride, count as an atom's unless the density has a maximum there."], "structure": {"cell": {"a": 3.626, "c": 16.459}, "sites": [["Zr", "2a", 0, 0, 0], ["Zr", "4e", 0, 0, 0.3865], ["Se", "4e", 0, 0, 0.1717]], "relaxed_in": "r²SCAN+rVV10", "starting_structure": "a guess, made by putting other elements into a known structure and scaling its cell"}, "values": {"mean_charges_e": {"Zr": 0.85, "Se": -1.27}, "charges_of_unlike_sites_e": {"Zr1": 0.76, "Zr2": 0.89}, "mean_basin_volumes_Å3": {"Zr": 18.8, "Se": 25.9}}, "ground_state": {"method": "r²SCAN+rVV10", "program": "our DFT code", "energy_above_hull_meV_per_atom": 65, "magnetic_order": "none"}, "run_times": {"this_property": ["Our DFT code, r²SCAN+rVV10 single point with Bader charges (5 atoms, 800 k-points): 13 s on 4 vCPUs (AMD EPYC)."]}}